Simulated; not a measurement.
{"film": "amorphous SnO₂", "defect": "one H in an oxygen vacancy", "series": "Single H atoms in oxygen vacancies in amorphous SnO₂, from site to site", "method": "Plane-wave PAW DFT in our DFT code, at the one k-point (¼, ¼, ¼) and at the film's own fixed lattice. r²SCAN found the structures, with the middle of a smooth cutoff at 330 eV in the searches and then at 540 eV. HSE06, DD-PBE0 and HISS are single points at those structures, at 510 eV. DD-PBE0 has 1/ε∞ = 0.259 of exact exchange, by the film's calculated ε∞, and HISS is a double range-separated hybrid. An even number of electrons was relaxed without spin, and then tested for a lower magnetic state in r²SCAN, but in the hybrids only at saddles with a narrow gap. \"HSE06, relaxed\" is no single point, but has each structure converged again in HSE06. At each charge DFT relaxed starting structures about the site, and for a full shell that stayed there a learned potential proposed more. The lowest form at the site was taken, which needn't be the lowest in the cell. Where hops were searched, it then settled, step by step, into any lower minimum that it reaches with its electrons kept, either over less than 0.2 eV or, if that minimum is no hop away, by a way no higher than its lowest hop. Values are for the settled form unless they say otherwise. Only forms with the H on metal were searched, and a hydroxyl beside trapped electrons may lie lower, as one did by 1.1 eV in r²SCAN in a cell of amorphous SnO₂. Further electrons count as the defect's if a metal within 4.2 Å of the H has a good share of them, so their trap may be a new bond beside it. Some starts at −1 moved metals, an O or the H by 1 to 3 Å to make room for one, and how fast such a form arises is unknown. The learned potential followed up only the first round of those starts, and only where that gave a new or lower form. A hop moves an O or H by over 1.5 Å to another site, or changes what an H is bonded to. It keeps any trapped electrons at every minimum and saddle on its way, and in r²SCAN has a barrier back of at least 0.15 eV. Its barrier is r²SCAN's highest saddle over the start, with no zero-point energy or correction for images. Where it has several, those within 0.1 eV of that one were tested too, and some lower ones, as where its prefactor is large. Its rate adds the waiting time over any of them that lengthens the wait by a quarter or more in some method. An untested one may still be the slowest. A rate is along that one way, and counts no time in any minimum but the start. A hop's end may fall further. A single hop may be undone, so these aren't the activation energies of diffusion. Climbing-image nudged elastic bands (NEBs) ran towards the likeliest neighbouring minima. A saddle was sought at each hump, and any that converged was relaxed down both sides, until saddles, or NEBs with no hump, joined the two ends, or a few rounds had run. The lowest hops found are given, with each sort of end in turn. Rates are from harmonic transition-state theory with quantum modes and no thermal expansion, times Skodje and Truhlar's tunnelling factor for a parabolic barrier. A prefactor is one saddle's rate divided by exp(−barrier/kT), so it includes the zero-point energy, which the barrier leaves out. Every method's rate has r²SCAN's prefactor, in which any other mode within 15 cm⁻¹ of zero counts as 15. The modes are the whole cell's, at the lower cutoff. Structures and charges are r²SCAN's. A metal counts as bonded to O and to H within 2.6 and 2.35 Å for Sn. A bond to O is broken or made if it passes that by 0.15 Å on both sides. Coordinates are in Å from the O, the vacant site, the H or the middle of two H.", "film's_making": "The film is modelled by 6 cubic and periodic cells of 156 atoms, with no surface and no hydrogen of their own. They're fully oxidised (Sn at +4), so no cation dopes them, and they have no carriers. A learned potential cooled each from a melt, at 30 K/ps from 1,900 to 700 K, at no pressure. r²SCAN relaxed the cells to zero pressure, though a cube keeps a shear stress, mostly of 1 to 2 GPa, and aged them: it put a vacancy (neutral, and +2) or a proton at each O, or a hydride beside each metal atom, relaxed, undid that and relaxed again, and kept forms that were over 0.04 eV lower with no O–O or metal–metal bond. A wider search can still find lower ones. A sputtered or ALD film isn't made so, and its structure may differ.", "known_errors": "A random sample of defects was repeated, across some tens of amorphous oxides of In or Sn with various other cations. At the same structures, 55 r²SCAN barriers differed in VASP by 0.04 eV (root mean square; 5% of their mean). Against the RPA at the same structures, 227 barriers differed by 14% of their mean in r²SCAN, 8% in HSE06, 7% in DD-PBE0 and 18% in HISS (root mean squares). On average r²SCAN's were 7% lower, and HISS's 7% higher. The following tests are of the same methods in amorphous In–Ga–Zn oxides, and not in this film. At 34 sites r²SCAN's search was repeated with twice the effort and another seed. Of their 50 lowest barriers, 37 stayed within 0.05 eV. The rest moved by a median of 24%, and three several-fold, mostly as the defect began in another form. At the full cutoff and with opposite finite differences, 12 hops' r²SCAN prefactors moved by 0.08 of a decade (root mean square; 20%), but the harmonic approximation itself wasn't tested. Converged again in cells eight times as large, in r²SCAN at the lower cutoff, 61 barriers moved by 0.10 eV (root mean square; 12% of their mean), and most where the defect rearranges the film widely. Nine more had saddles whose filled level lay over r²SCAN's conduction edge or within 0.3 eV of it, and at least four of those ionised. Even with their electrons kept at the defect, the nine fell by 25% on average (17% in HSE06 at those structures), and two by over 75%.", "lab_check": "Nothing that this method gives for defects in this film has been checked against measurements. Against six measured amorphous oxides with Sn or Mg, HSE06's gaps were on average 31% too narrow, and HISS's and DD-PBE0's 12 and 15% off (root mean squares). What follows is of the same method in oxides of In, Ga and Zn alone. We found no measured barrier or rate that is known to be this defect's, so these values are unchecked. Models of films' anneals and transistors' drift that were built on like calculations have missed their tests against measurements.", "cell": {"atoms": "Sn52 O104", "side_Å": 12.75, "film's_density_g/cm³": 6.41}, "site": "cell 6, site 104 (Sn3), an O that was chosen at random, apart from its cell's others", "charges": [{"charge": "+1", "start": {"vacant_O_site_in_the_perfect_film": {"its_metals_(and_how_many_O_each_has)": "Sn at 1.99 Å (5 O), Sn at 2.05 Å (6 O), Sn at 2.21 Å (6 O)", "Bader_charge_e": -1.28, "electron's_potential_energy_over_the_mean_at_O_eV": -0.33}, "hydrogen_is": "H on metal", "hydrogen": [{"nearest_O_Å": 2.38, "its_metals": "Sn at 1.77 Å (5 O), Sn at 2.18 Å (5 O)", "Bader_charge_e": -0.4}]}, "search": "36 relaxations at neighbouring places, 27 NEBs and 32 saddles", "ionising": "It can give electrons to the conduction band, as it becomes a hydroxyl. In r²SCAN the lowest such way found has its top 1.08 eV over the start. That is only an upper bound, and has no rate, since the band lies well over its true edge at this k-point.", "hops": [{"hop": "from H on metal to a hydroxyl", "saddles_on_the_way": 1, "H_moves_Å": [1.53], "film's_change": {"furthest_move": "O by 0.87 Å", "move_over_0.5_Å": "1 O", "bonds_broken": "1 Sn–O", "bonds_made": "1 Sn–O"}, "saddle": {"its_unstable_mode_moves_most": "H", "hydrogen": [{"nearest_O_Å": 1.332, "next_O_Å": 2.62, "between_those_O_Å": 2.48, "nearest_O's_metals": "Sn at 2.06 Å (5 O), Sn at 2.14 Å (5 O), Sn at 2.21 Å (7 O)", "its_metals": "Sn at 1.87 Å (5 O)", "Bader_charge_e": 0.12}], "atoms_within_3.5_Å_of_the_moving_H_xyz": "H 0.00 0.00 0.00; O 1.00 -0.79 -0.40; Sn -1.22 1.34 0.47; Sn 2.51 0.55 0.31; Sn 0.86 -0.38 -2.41; O 1.78 1.36 -1.37; O -1.83 -0.55 1.91; O 0.75 -2.09 1.78; Sn 0.65 -2.95 -0.09; O -0.01 3.07 0.56; O 1.98 1.46 2.01; O 0.10 -2.32 -2.30; Sn -0.36 -1.00 3.09; O -1.36 -2.97 -0.27; O -3.29 0.57 0.16; O -2.07 2.49 -0.96", "imaginary_wavenumber_cm⁻¹": 869}, "end": {"hydrogen_is": "a hydroxyl", "hydrogen": [{"nearest_O_Å": 1.012, "next_O_Å": 2.5, "between_those_O_Å": 2.5, "nearest_O's_metals": "Sn at 2.11 Å (5 O), Sn at 2.21 Å (5 O), Sn at 2.26 Å (7 O)", "Bader_charge_e": 0.5}], "trapped_electrons": {"of_the_highest_filled_level": "Sn with 4 O has 22% (and gains 0.97 e)"}}, "end_over_the_start_eV": {"r²SCAN": 0.2, "HSE06": 0.19, "DD-PBE0": 0.2, "HISS": 0.38, "HSE06, relaxed": 0.18}, "barrier's_range_across_methods": {"eV": 0.15, "percent_of_their_mean": 33}, "repeats": [{"method": "Exact exchange with RPA correlation in our DFT code, on r²SCAN's orbitals, with a screening cutoff of 200 eV and at the same k-point and structures. The program warns of so coarse a mesh, but in one InGaZnO₄ cell a 2×2×2 one moved a level and two barriers by under 0.01 eV (about 1% of a barrier).", "barrier_eV": 0.51}], "zero-point_change_eV": -0.06, "rates": {"100 °C": {"prefactor_THz": 19.0, "log10_of_the_rate_per_second": {"r²SCAN": 7.3, "HSE06": 7.4, "DD-PBE0": 7.3, "HISS": 5.4, "HSE06, relaxed": 7.3}, "range_in_decades": 2.1, "H's_rate_over_D's": 2.3}, "250 °C": {"prefactor_THz": 10.0, "log10_of_the_rate_per_second": {"r²SCAN": 8.8, "HSE06": 8.8, "DD-PBE0": 8.7, "HISS": 7.3, "HSE06, relaxed": 8.7}, "range_in_decades": 1.5, "H's_rate_over_D's": 1.8}, "400 °C": {"prefactor_THz": 7.5, "log10_of_the_rate_per_second": {"r²SCAN": 9.6, "HSE06": 9.6, "DD-PBE0": 9.5, "HISS": 8.5, "HSE06, relaxed": 9.5}, "range_in_decades": 1.1, "H's_rate_over_D's": 1.6}}}, {"hop": "from H on metal to a hydroxyl", "saddles_on_the_way": 3, "H_moves_Å": [2.19], "film's_change": {"furthest_move": "O by 1.32 Å", "move_over_0.5_Å": "4 O", "bonds_broken": "4 Sn–O", "bonds_made": "4 Sn–O"}, "saddle": {"its_unstable_mode_moves_most": "H", "hydrogen": [{"nearest_O_Å": 1.61, "its_metals": "Sn at 1.90 Å (4 O)", "Bader_charge_e": 0.04}], "atoms_within_3.5_Å_of_the_moving_H_xyz": "H 0.00 0.00 0.00; O -1.58 0.27 -0.14; Sn 1.81 -0.58 0.04; O 1.27 0.05 -2.43; O -0.75 2.31 1.64; O 1.30 -2.65 0.10; O 1.27 2.74 -0.15; Sn 1.16 2.04 -2.04; O -1.47 -2.37 -1.38; Sn -2.76 -0.84 -1.41; Sn -2.71 1.31 1.20; O 2.33 -1.16 1.99; O 2.92 1.11 1.16; Sn -0.80 -3.23 0.26; O -1.91 0.37 2.82", "imaginary_wavenumber_cm⁻¹": 856}, "end": {"hydrogen_is": "a hydroxyl", "hydrogen": [{"nearest_O_Å": 0.97, "next_O_Å": 2.52, "between_those_O_Å": 2.76, "nearest_O's_metals": "Sn at 2.06 Å (6 O), Sn at 2.12 Å (6 O)", "Bader_charge_e": 0.58}], "trapped_electrons": {"of_the_highest_filled_level": "Sn with 4 O has 30% (and gains 0.93 e)"}}, "end_over_the_start_eV": {"r²SCAN": -0.52, "DD-PBE0": -0.41, "HISS": 0.01, "HSE06, relaxed": -0.46}, "barrier_eV": {"HSE06": 1.01, "DD-PBE0": 1.05, "HISS": 1.57, "HSE06, relaxed": 1.01}, "barrier's_range_across_methods": {"percent_of_their_mean": 73}, "zero-point_change_eV": -0.16, "other_saddles_that_slow_it": [{"over_r²SCAN's_highest_eV": {"r²SCAN": -0.18, "HSE06": -0.26, "DD-PBE0": -0.28, "HISS": -0.52}, "imaginary_wavenumber_cm⁻¹": 91, "zero-point_change_eV": -0.06, "prefactor_THz": {"100 °C": 22.0, "250 °C": 17.0, "400 °C": 16.0}}], "rates": {"100 °C": {"prefactor_THz": 5200.0, "log10_of_the_rate_per_second": {"r²SCAN": 4.9, "HSE06": 2.0, "DD-PBE0": 1.5, "HISS": -5.4, "HSE06, relaxed": 2.0}, "range_in_decades": 10.4, "H's_rate_over_D's": 1.7}, "250 °C": {"prefactor_THz": 1800.0, "log10_of_the_rate_per_second": {"r²SCAN": 7.3, "HSE06": 5.4, "DD-PBE0": 5.1, "HISS": 0.2, "HSE06, relaxed": 5.4}, "range_in_decades": 7.1, "H's_rate_over_D's": 1.3}, "400 °C": {"prefactor_THz": 1100.0, "log10_of_the_rate_per_second": {"r²SCAN": 8.6, "HSE06": 7.2, "DD-PBE0": 7.0, "HISS": 3.3, "HSE06, relaxed": 7.2}, "range_in_decades": 5.3, "H's_rate_over_D's": 1.1}}, "notes": ["Its prefactor is unusually large, as the modes are much softer at the saddle. The harmonic rate may be too high.", "Its rates, and H's over D's (in r²SCAN), count the other saddle given too, while the barrier and the prefactor beside them are those of r²SCAN's highest alone. A height over it is from single points at both saddles, as the search left them, with spin tested only at a narrow gap. Relaxed HSE06 takes HSE06's."]}, {"hop": "H moves among the metals", "saddles_on_the_way": 2, "H_moves_Å": [1.66], "film's_change": {"furthest_move": "Sn by 0.78 Å", "move_over_0.5_Å": "3 Sn and 4 O", "bonds_broken": "6 Sn–O", "bonds_made": "4 Sn–O"}, "saddle": {"its_unstable_mode_moves_most": "H", "hydrogen": [{"nearest_O_Å": 2.502, "its_metals": "Sn at 1.86 Å (5 O)", "Bader_charge_e": -0.42}], "atoms_within_3.5_Å_of_the_moving_H_xyz": "H 0.00 0.00 0.00; Sn 1.74 0.04 -0.64; Sn -0.84 -2.13 -0.60; O 1.32 -2.02 -0.66; O 0.95 0.68 -2.34; O 2.22 -0.52 1.31; O -2.16 0.94 -1.17; O -0.21 -2.49 1.38; O -2.08 0.96 1.88; O -2.54 -1.69 0.57; Sn -0.28 2.01 2.35; O -0.91 2.91 0.71; O 2.80 1.70 0.34; O -1.71 -1.66 -2.29; O -0.16 0.25 3.39", "imaginary_wavenumber_cm⁻¹": 194}, "end": {"hydrogen_is": "H on metal", "hydrogen": [{"nearest_O_Å": 2.293, "its_metals": "Sn at 1.71 Å (4 O)", "Bader_charge_e": -0.32}]}, "end_over_the_start_eV": {"r²SCAN": 0.52, "HSE06": 0.6, "DD-PBE0": 0.62, "HISS": 0.8}, "barrier's_range_across_methods": {"eV": 0.41, "percent_of_their_mean": 43}, "zero-point_change_eV": -0.06, "rates": {"100 °C": {"prefactor_THz": 32.0, "log10_of_the_rate_per_second": {"r²SCAN": 2.8, "HSE06": 1.0, "DD-PBE0": 0.7, "HISS": -2.7}, "range_in_decades": 5.5, "H's_rate_over_D's": 1.3}, "250 °C": {"prefactor_THz": 22.0, "log10_of_the_rate_per_second": {"r²SCAN": 5.7, "HSE06": 4.4, "DD-PBE0": 4.2, "HISS": 1.8, "HSE06, relaxed": 4.6}, "range_in_decades": 3.9}, "400 °C": {"prefactor_THz": 19.0, "log10_of_the_rate_per_second": {"r²SCAN": 7.3, "HSE06": 6.4, "DD-PBE0": 6.2, "HISS": 4.3, "HSE06, relaxed": 6.5}, "range_in_decades": 3.1}}, "notes": ["At the end, relaxing in HSE06 led to another structure, with a move of 1.0 Å, so that has no value."]}]}], "note_on_the_runs": "A run of rough relaxations has up to four, with the time of all and the steps of the longest.", "run_times": ["rough r²SCAN relaxations of a search, in our DFT code, 9 runs (156 atoms): 642 to 1,269 s each on 4 vCPUs (AMD EPYC, Intel Xeon).", "rough r²SCAN bands, with their saddles and descents, in our DFT code, 27 runs (156 atoms): 457 to 6,491 s each on 4 vCPUs (AMD EPYC, AMD EPYC 9755, Intel Xeon).", "r²SCAN saddle search and single point, in our DFT code, 4 runs (156 atoms): 205 to 305 s each on 8 vCPUs (AMD EPYC, AMD EPYC 9755, Intel Xeon).", "single points in HSE06, DD-PBE0, HISS, with the search for lower states, in our DFT code, 6 runs (156 atoms): 36 to 50 s each on one H100.", "HSE06 saddle search and single point, in our DFT code, 3 runs (156 atoms): 28 to 37 s each on one H100.", "r²SCAN relaxation and single point, in our DFT code, 3 runs (156 atoms): 243 to 326 s each on 8 vCPUs (AMD EPYC 9755).", "HSE06 relaxation and single point, in our DFT code, 3 runs (156 atoms): 26 to 36 s each on one H100.", "the whole cell's rough r²SCAN force constants, by finite differences, in our DFT code, 5 runs (156 atoms): 141 to 205 s each on one H100.", "single point with r²SCAN, then the RPA, in our DFT code, 2 runs (156 atoms): 84 to 90 s each on one H100.", "single points in r²SCAN, HSE06, DD-PBE0, HISS, with the search for lower states, in our DFT code, 2 runs (156 atoms): 37 to 42 s each on one H100."]}